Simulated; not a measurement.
{"formula": "FrHgF3", "space_group": "Pm-3m", "property": "effective masses", "method": {"name": "r²SCAN without spin–orbit coupling or phonons, as the bare bands' conductivity masses, averaged over each edge's carriers at 300 K", "program": "The DFT code and BoltzTraP2 26.3.1"}, "notes": ["The distance to the next band is the least at one k-point, among the states within 0.1 eV of the edge.", "Spin–orbit coupling on its heavy atoms can change the masses markedly.", "The remaining notes are on the crystal's structure and ground state.", "Nearly all the compounds of Fr from which the hull is built are copies of like elements' compounds, so a missing competing phase is likelier than usual.", "The gap of a halide in r²SCAN is typically 25 to 35% too narrow, by our tests.", "With spin–orbit coupling a gap in r²SCAN is usually too narrow, so it needn't be nearer the real one than the gap without."], "caution": "Some of these results are doubtful; see the notes after them.", "values": {"electron_mass_mₑ": 0.33, "electron_density_of_states_mass_mₑ": 0.33, "effective_density_of_conduction_states_at_300_K_per_cm3": 4.7e+18, "conduction_bottom_at": "Γ", "distance_to_the_next_conduction_band_eV": "over 5", "hole_mass_mₑ": 0.92, "hole_density_of_states_mass_mₑ": 6.2, "effective_density_of_valence_states_at_300_K_per_cm3": 3.9e+20, "valence_top_at": "R", "distance_to_the_next_valence_band_eV": 0.0}, "structure": {"cell": {"a": 4.614}, "sites": [["Fr", "1a", 0, 0, 0], ["Hg", "1b", 0.5, 0.5, 0.5], ["F", "3c", 0, 0.5, 0.5]], "relaxed_in": "r²SCAN", "starting_structure": "a guess, made by putting other elements into another crystal's structure, with its cell estimated from like compounds, by learned potentials and a fit to DFT's volumes"}, "ground_state": {"method": "r²SCAN", "program": "dft", "energy_above_hull_meV_per_atom": 0, "magnetic_order": "none"}, "notes_on_the_results": {"notes": ["Electrons, whose edge lies at Γ: 0.33 mₑ in all directions. Their density-of-states mass, with all bands and valleys, is 0.33 mₑ. At the edge's own wavevector, the next band lies 6.30 eV higher. Among the states within 0.1 eV of the edge, that vertical distance falls to about 6.23 eV.", "Two bands meet at the valence top, to within 5 meV.", "HSE06 puts the valence top at M, so the holes' masses may differ from these.", "The gap of these bands, 1.17 eV, is well under HSE06's with spin–orbit coupling, 2.25, so their edges may be other states than the real ones, or have other shapes."], "on_the_method": {"known_error": "These bands' gap is far from HSE06's, which our tests don't cover, and a light band's mass can then be off by a factor of two or more."}}, "run_times": {"this_property": ["r²SCAN single point with band energies, 7 runs (5 atoms, 5×5×5 k-mesh): from 3 s (bands at 1 k-point) to 18 s (bands at 320 k-points) on 4 vCPUs (Intel Xeon), summing to 70 s.", "BoltzTraP2, band interpolation and Boltzmann transport (5 atoms, 3 bands, 382 irreducible k-points): 28 s on 4 vCPUs (AMD EPYC).", "Together these used 6.5 vCPU-minutes."]}}